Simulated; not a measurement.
{"formula": "FrRuF6", "space_group": "R-3m", "property": "effective masses", "method": {"name": "r²SCAN without spin–orbit coupling or phonons, as the bare bands' conductivity masses, averaged over each edge's carriers at 300 K", "program": "The DFT code and BoltzTraP2 26.3.1"}, "notes": ["A carrier's mass is the harmonic mean over directions.", "The distance to the next band is the least at one k-point, among the states within 0.1 eV of the edge.", "Spin–orbit coupling on its heavy atoms can change the masses markedly.", "The moments are held in their order, which a real crystal may have lost at 300 K. Another order, even of nearly the same energy, can halve or double a heavy mass.", "Values are capped at 50 mₑ. A heavier mass is only rough, and the interpolation's noise can make it far too light.", "The remaining notes are on the crystal's structure and ground state.", "Nearly all the compounds of Fr from which the hull is built are copies of like elements' compounds, so a missing competing phase is likelier than usual.", "With spin–orbit coupling a gap in r²SCAN is usually too narrow, so it needn't be nearer the real one than the gap without.", "The magnetic orders were compared without spin–orbit coupling, which is strong on Ru, and can change which is lowest.", "r²SCAN can choose the wrong magnetic order, or give one to a crystal that really has none."], "caution": "Some of these results are doubtful; see the notes after them.", "values": {"electron_mass_mₑ": "over 50", "electron_masses_by_direction_mₑ": {"in the ab plane": "over 50", "along c": "over 50"}, "electron_density_of_states_mass_mₑ": "over 50", "distance_to_the_next_conduction_band_of_its_spin_eV": 0.0, "hole_mass_mₑ": "over 50", "hole_masses_by_direction_mₑ": {"in the ab plane": "over 50", "along c": "over 50"}, "hole_density_of_states_mass_mₑ": "over 50", "distance_to_the_next_valence_band_of_its_spin_eV": 0.0}, "structure": {"cell": {"a": 8.12, "c": 8.151}, "sites": [["Fr", "3a", 0, 0, 0], ["Ru", "3b", 0, 0, 0.5], ["F", "18h", 0.1077, 0.8923, 0.6343]], "relaxed_in": "r²SCAN", "starting_structure": "a guess, made by putting other elements into another crystal's structure, with its cell estimated from like compounds, by learned potentials and a fit to DFT's volumes"}, "ground_state": {"method": "r²SCAN", "program": "dft", "energy_above_hull_meV_per_atom": 0, "magnetic_order": "antiferromagnetic"}, "notes_on_the_results": {"notes": ["Electrons: 660 mₑ in the ab plane and 370 along c, with a harmonic mean of 520. Their density-of-states mass, with all bands and valleys, is 51 mₑ. At the edge's own wavevector, the next band of its spin lies 0.04 eV higher. Among the states within 0.1 eV of the edge, that vertical distance falls to zero.", "Holes: 250 mₑ in the ab plane and 130 along c, with a harmonic mean of 190. Their density-of-states mass, with all bands and valleys, is 53 mₑ. Two bands of one spin meet at the edge, to within 5 meV.", "The gap of these bands, 2.29 eV, is well under HSE06's, 3.91, so their edges may be other states than the real ones, or have other shapes.", "The magnetic cell is twice as large as the crystal's primitive cell. That folds the bands, so the next band can be the same one, brought from another wavevector.", "A check of the slopes at some points suggests that the interpolation makes the electrons about 9% too heavy.", "The remaining notes are on the crystal's structure and ground state.", "Without a U, the gap in r²SCAN of a compound with moments on an open d shell can be several times too narrow."], "on_the_method": {"known_error": "We have no test on magnets or on bands as narrow as its electrons' and holes', whose masses depend strongly on the functional, and whose real carriers often hop as small polarons."}}, "run_times": {"this_property": ["r²SCAN single point with band energies, 4 runs (16 atoms, 175 k-points, spin-polarised): from 16 s (bands at 26 k-points) to 58 s (bands at 320 k-points) on 16 vCPUs, summing to 2.5 min.", "BoltzTraP2, band interpolation and Boltzmann transport (16 atoms, 12 bands, 26 irreducible k-points): 4 s on 4 vCPUs (AMD EPYC).", "Together these used 40 vCPU-minutes."]}}